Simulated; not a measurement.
{"material": "amorphous Si₄₇La₃₆Sr₉Ti₈ oxide", "family": "silicate, aluminate and oxynitride glasses", "design": {"Al": 0, "Mg": 0, "Sr": 9, "La": 36, "Y": 0, "Sc": 0, "Ta": 0, "Ti": 8, "nitrogen": 0}, "nominal_atomic_percent": {"Si": 17.22, "La": 13.19, "Sr": 3.3, "Ti": 2.93, "O": 63.37}, "method": "One small cell of this glass, which a learned potential quenched from the melt. r²SCAN in the DFT code relaxed the atoms without spin, in a cell whose volume the potential had set, and HSE06 was run on the result. A gap lies between a cell's highest filled and lowest empty levels at Γ, so tail and defect states count. The formation energy is from the elements' crystals and O₂ and N₂ molecules, with no correction. The quench is many orders of magnitude faster than any real melt's, and the glass has no hydrogen or pores, so a deposited film may be denser or lighter. This composition may crystallise or unmix when it is really melted.", "check_against_measurements": "None of these values has been checked against measurements.", "atoms_in_the_cell": {"La": 10, "O": 50, "Si": 14, "Sr": 3, "Ti": 2}, "shows_crystalline_order": false, "formation_energy_ev_per_atom": -3.267, "r2scan_gap_ev": 3.718, "hse06_gap_ev": 5.041, "relaxation": {"converged": true, "steps": 12, "energy_change_ev": -0.176, "largest_force_left_ev_per_angstrom": 0.043}, "structure_from_the_learned_potential": {"cubic_cell_side_angstrom": 10.527, "positions_angstrom": {"La": [[0.058, 8.683, 0.979], [0.197, 4.009, 6.481], [0.466, 0.4, 4.364], [2.6, 6.164, 8.487], [9.07, 8.29, 7.98], [6.511, 5.117, 7.045], [4.937, 0.39, 7.245], [0.957, 0.576, 8.202], [3.363, 6.761, 1.608], [8.88, 2.256, 9.797]], "O": [[9.629, 10.206, 6.511], [9.472, 9.565, 3.048], [5.498, 9.409, 8.887], [2.265, 4.962, 3.282], [5.351, 6.488, 5.738], [2.241, 2.62, 6.787], [9.856, 4.311, 0.263], [1.057, 7.262, 2.526], [9.52, 6.865, 9.876], [1.669, 10.47, 2.44], [4.951, 9.06, 5.142], [1.156, 3.192, 1.706], [3.206, 3.16, 10.331], [3.312, 7.254, 4.081], [0.73, 2.852, 4.246], [5.39, 1.836, 9.585], [8.164, 4.509, 8.872], [7.196, 0.785, 7.03], [8.123, 7.577, 2.174], [3.172, 0.821, 8.768], [3.185, 2.475, 3.338], [4.204, 4.429, 7.722], [2.091, 10.203, 6.169], [5.634, 6.296, 2.004], [6.602, 8.063, 0.223], [2.564, 8.856, 0.693], [4.554, 6.897, 9.631], [5.789, 3.145, 3.074], [9.193, 6.259, 6.747], [1.105, 8.386, 7.917], [3.767, 0.759, 0.787], [6.809, 9.577, 3.325], [2.336, 5.102, 6.06], [3.287, 7.892, 6.644], [7.823, 4.981, 4.975], [8.326, 7.723, 4.733], [5.075, 0.939, 4.385], [0.628, 2.136, 9.819], [10.242, 5.685, 4.435], [9.517, 2.088, 7.373], [6.852, 7.214, 8.237], [7.596, 2.081, 1.05], [7.599, 5.546, 0.61], [0.965, 7.995, 5.26], [0.971, 4.52, 8.584], [4.333, 9.637, 2.545], [9.682, 9.995, 9.676], [8.802, 1.541, 4.893], [2.081, 5.586, 0.167], [4.509, 3.247, 5.489]], "Si": [[8.662, 1.024, 6.417], [4.263, 7.54, 5.334], [6.941, 6.868, 1.302], [1.816, 3.394, 3.144], [3.294, 3.818, 6.506], [8.887, 5.385, 10.061], [3.801, 1.719, 9.951], [5.795, 7.87, 9.274], [2.995, 10.113, 1.623], [8.865, 6.21, 5.155], [1.81, 8.631, 6.468], [5.292, 9.947, 3.832], [4.662, 2.533, 4.004], [8.2, 8.665, 3.406]], "Sr": [[5.704, 3.777, 0.757], [8.323, 3.219, 3.21], [6.282, 0.049, 0.586]], "Ti": [[1.294, 3.831, 10.438], [1.415, 6.515, 4.074]]}}, "structure_relaxed_by_dft": {"cubic_cell_side_angstrom": 10.527, "positions_angstrom": {"La": [[10.523, 8.732, 0.912], [0.267, 4.044, 6.501], [0.415, 0.398, 4.363], [2.642, 6.139, 8.49], [9.04, 8.282, 7.943], [6.556, 5.096, 7.015], [4.971, 0.503, 7.297], [0.964, 0.567, 8.198], [3.385, 6.834, 1.579], [8.871, 2.286, 9.736]], "O": [[9.501, 10.207, 6.494], [9.397, 9.58, 2.996], [5.627, 9.428, 8.834], [2.214, 4.965, 3.329], [5.304, 6.483, 5.791], [2.368, 2.536, 6.868], [9.875, 4.317, 0.286], [1.07, 7.298, 2.483], [9.534, 6.881, 9.882], [1.636, 0.01, 2.434], [4.943, 9.043, 5.171], [1.231, 3.171, 1.707], [3.198, 3.105, 10.273], [3.294, 7.248, 4.09], [0.721, 2.832, 4.261], [5.367, 1.782, 9.567], [8.214, 4.528, 8.846], [7.202, 1.071, 7.099], [8.098, 7.548, 2.181], [3.179, 0.669, 8.847], [3.185, 2.497, 3.403], [4.323, 4.377, 7.765], [1.985, 10.189, 6.113], [5.63, 6.272, 1.956], [6.632, 8.073, 0.215], [2.528, 8.932, 0.666], [4.528, 7.003, 9.666], [5.775, 3.131, 3.073], [9.174, 6.239, 6.707], [1.048, 8.414, 7.903], [3.81, 0.788, 0.866], [6.76, 9.544, 3.329], [2.414, 5.022, 6.142], [3.231, 7.894, 6.647], [7.802, 5.012, 4.904], [8.327, 7.74, 4.733], [5.088, 0.916, 4.375], [0.632, 2.114, 9.838], [10.237, 5.697, 4.388], [9.649, 2.085, 7.305], [6.844, 7.149, 8.264], [7.581, 2.111, 0.995], [7.608, 5.54, 0.578], [0.921, 7.936, 5.268], [0.987, 4.542, 8.632], [4.263, 9.596, 2.589], [9.659, 9.977, 9.677], [8.758, 1.562, 4.859], [2.218, 5.509, 0.196], [4.593, 3.188, 5.538]], "Si": [[8.66, 1.095, 6.401], [4.227, 7.533, 5.367], [6.938, 6.848, 1.273], [1.808, 3.392, 3.174], [3.385, 3.757, 6.577], [8.918, 5.388, 10.055], [3.788, 1.655, 9.968], [5.817, 7.882, 9.271], [2.964, 10.148, 1.641], [8.867, 6.206, 5.115], [1.755, 8.622, 6.456], [5.247, 9.917, 3.852], [4.676, 2.521, 4.029], [8.159, 8.645, 3.395]], "Sr": [[5.64, 3.782, 0.733], [8.296, 3.242, 3.162], [6.308, 0.074, 0.591]], "Ti": [[1.3, 3.8, 10.449], [1.391, 6.54, 4.015]]}}, "run_times": ["a learned potential's quench at 7 K/ps in LAMMPS, 4 melts to a run, 4 runs (398 to 401 atoms): 3,347 to 3,734 s each on 4 vCPUs (AMD EPYC).", "a learned potential's quench of 6 small cells in LAMMPS (79 atoms): 203 s on 4 vCPUs (AMD EPYC).", "r²SCAN relaxation, 6 runs (77 to 82 atoms): 33 to 151 s each on 16 vCPUs (AMD EPYC, Intel Xeon).", "r²SCAN single point, 6 runs (77 to 82 atoms): 8 to 11 s each on 16 vCPUs (AMD EPYC, Intel Xeon).", "HSE06 single point, 6 runs (77 to 82 atoms): 24 to 38 s each on 16 vCPUs (AMD EPYC, Intel Xeon)."]}